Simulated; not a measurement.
{"series": "The ideal strength of zinc-blende GaAs in shear on (1 1 1) along [1 1 -2], with a guest on 1 of 4 As sites", "what_changes": "the guest", "about": "These values are gathered from the members' own records, and the series may have further members that aren't given here. A pair of members is compared in the methods that have both. The methods disagree on it if two put it in opposite orders, each by more than any stated margin, and it's otherwise too close to tell if one is within that margin. Signs are counted likewise. A percentage is null where the mean size is within the margin. Agreement between methods doesn't show that they're right.", "quantities": [{"quantity": "the peak stress, in GPa", "methods_and_checks": ["The ideal strength is the first peak of the true stress against the engineering strain, along a path that keeps the cell's periodicity and the symmetry that the load leaves. It is an upper bound for a crystal with no defects, and real ones usually fail far below it. But where a guest's first peak comes at under 65% of the strain of the pure host's, its path is followed on, and a clearly higher peak is given in its place, unless the cell keeps a strain of over 5% along the load, or a change in energy of over 0.2 eV, once it's unloaded from there. Each functional followed its own path in VASP 6.6.1 (a patched build), but any value of HSE06's is an estimate from a single point. Earlier instabilities were tested only in the pure host. Values of this sort haven't been checked against measurements."], "members": [{"member": "P", "note": "The peak is far out, so a distortion that the path forbids may well set in much earlier.", "r2SCAN": 6.7, "PBEsol": 5.34, "RPBE": 5.62, "HSE06": 6.5}, {"member": "Sb", "note": "HSE06's estimate is rough, since on its coarser k-mesh the same estimate of r²SCAN's own stress is 19% off.", "r2SCAN": 5.44, "PBEsol": 4.31, "RPBE": 4.55, "HSE06": 6.03}], "agreement": {"margin": 0.2, "all methods": {"on_each_member's_sign": {"agree": 2, "disagree": 0}, "on_each_pair's_order": {"agree": 1, "disagree": 0}}, "PBEsol against r2SCAN": {"on_each_member's_sign": {"agree": 2, "disagree": 0}, "on_each_pair's_order": {"agree": 1, "disagree": 0}, "mean_difference": -1.25, "mean_absolute_difference_as_percent_of_the_mean_size": 20.5, "mean_absolute_difference_in_changes_between_members_as_percent_of_their_mean_size": 18.3}, "RPBE against r2SCAN": {"on_each_member's_sign": {"agree": 2, "disagree": 0}, "on_each_pair's_order": {"agree": 1, "disagree": 0}, "mean_difference": -0.985, "mean_absolute_difference_as_percent_of_the_mean_size": 16.2, "mean_absolute_difference_in_changes_between_members_as_percent_of_their_mean_size": 15.1}, "HSE06 against r2SCAN": {"on_each_member's_sign": {"agree": 2, "disagree": 0}, "on_each_pair's_order": {"agree": 1, "disagree": 0}, "mean_difference": 0.195, "mean_absolute_difference_as_percent_of_the_mean_size": 6.5, "mean_absolute_difference_in_changes_between_members_as_percent_of_their_mean_size": 62.7}}}, {"quantity": "the peak stress's change from the pure host's, in per cent", "methods_and_checks": ["The ideal strength is the first peak of the true stress against the engineering strain, along a path that keeps the cell's periodicity and the symmetry that the load leaves. It is an upper bound for a crystal with no defects, and real ones usually fail far below it. But where a guest's first peak comes at under 65% of the strain of the pure host's, its path is followed on, and a clearly higher peak is given in its place, unless the cell keeps a strain of over 5% along the load, or a change in energy of over 0.2 eV, once it's unloaded from there. Each functional followed its own path in VASP 6.6.1 (a patched build), but any value of HSE06's is an estimate from a single point. Earlier instabilities were tested only in the pure host. Values of this sort haven't been checked against measurements."], "members": [{"member": "P", "note": "The peak is far out, so a distortion that the path forbids may well set in much earlier.", "r2SCAN": 5.4, "PBEsol": 5.8, "RPBE": 6.1}, {"member": "Sb", "note": "HSE06's estimate is rough, since on its coarser k-mesh the same estimate of r²SCAN's own stress is 19% off.", "r2SCAN": -14.4, "PBEsol": -14.4, "RPBE": -14.2}], "agreement": {"margin": 2.0, "all methods": {"on_each_member's_sign": {"agree": 2, "disagree": 0}, "on_each_pair's_order": {"agree": 1, "disagree": 0}}, "PBEsol against r2SCAN": {"on_each_member's_sign": {"agree": 2, "disagree": 0}, "on_each_pair's_order": {"agree": 1, "disagree": 0}, "mean_difference": 0.2, "mean_absolute_difference_as_percent_of_the_mean_size": 2.0, "mean_absolute_difference_in_changes_between_members_as_percent_of_their_mean_size": 2.0}, "RPBE against r2SCAN": {"on_each_member's_sign": {"agree": 2, "disagree": 0}, "on_each_pair's_order": {"agree": 1, "disagree": 0}, "mean_difference": 0.45, "mean_absolute_difference_as_percent_of_the_mean_size": 4.5, "mean_absolute_difference_in_changes_between_members_as_percent_of_their_mean_size": 2.5}}}]}